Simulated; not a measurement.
{"material": "Pm-3m FeCo(110) on Pnma LaFeO₃(100)", "family": "metals on semiconductors and insulators", "design": {"substrate": "LaFeO3", "film": "FeCo", "fit": 1}, "method": "One abrupt interface between two stoichiometric slabs in vacuum, at 0 K, with the film strained to the substrate. Indices are on the axes of each space group's standard setting. Each crystal was relaxed beforehand in r²SCAN+rVV10 in VASP. The learned potential PET-MAD ranked its faces and endings, and with D3 chose the arrangement, and but for magnetic metals and some other magnets set the film's thinning and inner displacements and each slab's far face, which DFT holds as they are. r²SCAN+rVV10 in our DFT code (PAW, 480 eV, dipole correction) relaxed up to 6 Å on each side of the interface, and the same atoms of each slab alone, for up to three pairs of endings. The values are those of the pair with the highest work of separation less the cost of its two cuts, which is the potential's less what the bare slabs gain in DFT. Band edges are those of the unstrained bulk crystals in HSE06, plus any spin–orbit shift from r²SCAN in VASP, lined up by the atoms' potentials in each slab's middle, and followed to the interface along any field there.", "check_against_measurements": {"summary": "The barriers were compared with published measurements on 249 pairs, whatever face was measured and with a pair's two barriers related by its measured gap, and were 0.45 eV off for electrons and 0.53 for holes (root mean square), with the largest misses on wide gaps. Their differences between two substrates under one metal beat predicting none, though for electrons only narrowly without the gaps of over 5 eV, but those between two metals on one substrate didn't: they were 0.44 eV off against 0.38, though 70% of those measured at 0.2 eV or more had the right sign. The works were compared with those of 62 pairs, mostly from liquid drops on ceramics or glass and then raised by 28% (the median by which the solid metals' calculated surface energies exceed their liquids' measured surface tensions), and were 0.76 J/m² too high on average, most of all on nitrides, SiC and diamond, and their differences were worse than predicting none (1.04 against 0.54 J/m²). The dipole is unchecked. Where two metals' barriers were calculated to differ by 0.65 eV or more, the measured difference was typically a third of that, so a ranking of metals is the calculation's, and may not hold in real contacts. The 25 electron barriers that were calculated at 0.6 eV or less, with 1.5 eV or more for holes, were 0.5 eV too low on average. About a fifth of the library was added after this comparison: most of its magnets, ordered alloys and semimetals, every crystal of over 24 atoms, and those with Pr, Nd or a noble gas. Eleven electron barriers with those metals, seven of them Cr's, were then 0.77 eV off, or 0.43 without Cr on BN, which was 2.2 eV too low. Three more were stopped unfinished.", "properties": {"electron barrier": {"bar": "missed, with an error in a change of substrate of 0.63 eV, against a bar of 0.40 and 1.31 for predicting no change", "least_change_taken_as_resolved": "0.65 eV"}, "hole barrier": {"bar": "missed, with an error in a change of substrate of 0.80 eV, against a bar of 0.40 and 1.71 for predicting no change", "least_change_taken_as_resolved": "0.8 eV"}}, "failed": {"a barrier's change between two metals on one substrate": "an error of 0.44 eV, against a bar of 0.40 and 0.38 for predicting no change", "work of separation": "an error in a change of 1.04 J/m², against a bar of 0.45 and 0.54 for predicting no change"}}, "known_limit": "Against measurements of liquid metals on crystals with a gap, this method's works of separation did worse than predicting no change. They are those of ideal, clean faces, and can be many times the measured ones, above all on diamond, SiC and nitrides.", "warnings": ["HSE06 can miss a magnet's gap by over 1 eV. It makes those of iron(III)'s and chromium(III)'s oxides too wide, and those of manganese(II)'s compounds too narrow.", "Only one relative direction of the two magnets' spins was tried.", "Nothing tests how far the two crystals would react in time, or whether this interface could be grown. Other faces, endings or oxygen contents can give very different values."], "substrate": {"formula": "LaFeO3", "space_group": "Pnma", "lattice_lengths_A": [5.544, 7.82, 5.533], "face": "(100)", "cells_in_the_ending": 1, "outer_planes_before_relaxing": "O₂, LaFe₂O₂ at 1.2 Å, La at 1.4 Å, O₂ at 2.4 Å", "on_the_relaxed_bare_face": "each element's outermost atom lies at a depth of 0.0 Å for O, 0.8 Å for La and 1.0 Å for Fe", "space_group_note": "The group is that without the spins. The cell was relaxed in a magnetic order of lower symmetry.", "hse06_gap_eV": 3.66, "r2scan_rvv10_gap_without_spin_orbit_coupling_eV": 1.7, "spin_orbit_coupling_included": false, "bare_ionisation_energy_eV": 6.54, "bare_electron_affinity_eV": 2.88}, "film": {"formula": "FeCo", "space_group": "Pm-3m", "lattice_lengths_A": [2.828, 2.828, 2.828], "face": "(110)", "cells_in_the_ending": 1, "outer_planes_before_relaxing": "FeCo, FeCo at 2.0 Å", "on_the_relaxed_bare_face": "each element's outermost atom lies at a depth of 0.0 Å for Fe and 0.1 Å for Co", "note": "The lattice lengths are the unstrained crystal's, and the bare levels the strained film's.", "bare_work_function_eV": 5.1}, "fit": "4 cells of FeCo(110) on 1 of LaFeO₃(100), with [001] along [001], in 43.3 Å² and 118 atoms; the film is strained by −2.2% and −2.2% in the plane and +2.4% along its normal", "values": {"electron_barrier_eV": 1.05, "hole_barrier_eV": 2.61, "work_of_separation_J_per_m2": 1.91, "shortest_distance_across_A": 2.0, "interface_dipole_eV": 1.17}, "standard_errors": {}, "definitions": {"electron_barrier_eV": "The substrate's conduction edge less the Fermi level.", "hole_barrier_eV": "The Fermi level less the substrate's valence edge.", "work_of_separation_J_per_m2": "The energy to part the interface into two relaxed slabs, with the film still strained.", "shortest_distance_across_A": "The shortest distance between an atom of the substrate and one of the film.", "interface_dipole_eV": "How far joining raises the film's levels against the substrate's, from where a common vacuum level puts them."}, "search": ["the learned potential PET-MAD, with D3's dispersion, relaxed 32 placings of 2 pairs of endings, and has a work of separation of 2.58 J/m² for this one", "LaFeO₃ ends, before relaxing and in one cell of its face, in O₂, LaFe₂O₂ at 1.2 Å, La at 1.4 Å, O₂ at 2.4 Å", "FeCo ends, before relaxing and in one cell of its face, in FeCo, FeCo at 2.0 Å", "the potential has no spin, and was given Ga in place of Fe, Cr in place of Fe and Ni in place of Co", "in the search, ferromagnetic FeCo kept its bulk's structure throughout"], "other_endings": ["in the same DFT with LaFeO₃ ending in O, O at 0.4 Å, LaFe₂O₂ at 1.5 Å, La at 1.7 Å (the cut goes through a plane of O₂, and leaves it partly filled, with O), which ranks 0.22 J/m² behind: electron barrier 1.36 eV, hole barrier 2.29 eV, dipole +0.94 eV and work of separation 1.75 J/m², with a bare ionisation energy of 6.46 eV for LaFeO₃ and Fe–O nearest across (its joined cell's furthest atom, of O, moved 1.45 Å; less sure, for a field in a slab, a rearranged joined cell, a rearranged bare slab and the start of a reaction or of mixing)"], "bonding": "shortest distance across 2.00 Å (Fe–O, the film's atom first); contacts within 1.17 times their covalent radii and 0.7 Å of both atoms' shortest: Fe–O 9.2 per nm² at 2.00–2.09 Å, Co–O 4.6 per nm² at 2.01–2.20 Å, Fe–Fe 4.6 per nm² at 2.57–2.68 Å, Co–La 2.3 per nm² at 3.58 Å", "magnetism": ["bulk LaFeO₃ is antiferromagnetic, with 4.0 µB on Fe, which came lowest from 4 collinear starts in VASP's r²SCAN before it was relaxed, by 93 meV for each magnetic atom; longer and non-collinear orders weren't tried, and the real crystal's may differ", "in our DFT code's spheres, which differ from VASP's, its magnetic atoms nearest the interface have 3.3 to 3.4 µB on Fe, against 3.6 µB on Fe at the bare face; inside the slab they have 3.8 µB on Fe", "LaFeO₃'s cells are counted as magnetic ones, and its slab's moments needn't cancel", "LaFeO₃'s edges leave out spin–orbit coupling", "with spins started as in the bulk, the joined cell has 113.3 µB, and its parts 113.2"], "moments_of_the_structures_atoms_bohr_magnetons": [-0.18, 0.18, 0.0, 0.0, 3.6, -3.6, -0.0, -0.0, 0.01, -0.01, -0.06, 0.06, -0.0, -0.0, -3.72, 3.73, 0.0, -0.0, 0.0, -0.0, -0.01, 0.01, -0.0, 0.0, 3.78, -3.78, -0.0, 0.0, -0.0, 0.0, 0.0, -0.0, -0.0, 0.0, -3.78, 3.79, -0.0, 0.0, 0.01, -0.01, -0.0, 0.0, -0.0, 0.0, 3.78, -3.78, 0.0, -0.0, 0.0, -0.0, 0.01, -0.0, 0.0, -0.0, -3.77, 3.76, -0.0, -0.0, 0.03, -0.07, 0.02, -0.06, -0.0, -0.02, 3.33, -3.35, 0.01, -0.03, 0.07, 0.17, 3.07, 1.95, 3.02, 1.93, 3.04, 1.94, 3.02, 1.93, 3.01, 1.9, 2.95, 1.96, 3.07, 1.95, 3.02, 1.93, 3.03, 1.94, 3.03, 1.93, 2.99, 1.92, 2.93, 1.92, 3.07, 1.95, 3.02, 1.93, 3.03, 1.93, 3.03, 1.94, 3.02, 1.93, 2.88, 1.88, 3.07, 1.95, 3.02, 1.93, 3.03, 1.93, 3.03, 1.94, 2.99, 1.93, 2.94, 1.85], "structure": {"cell_A": [[5.533, 0.0, 0.0], [0.0, 7.82, 0.0], [0.0, 0.0, 44.8]], "symbols": "O O La O Fe Fe O La O O O O La O Fe Fe O La O O O O La O Fe Fe O La O O O O La O Fe Fe O La O O O O La O Fe Fe O La O O O O La O Fe Fe O La O O O O La O Fe Fe O La O O Fe Co Fe Co Fe Co Fe Co Fe Co Fe Co Fe Co Fe Co Fe Co Fe Co Fe Co Fe Co Fe Co Fe Co Fe Co Fe Co Fe Co Fe Co Fe Co Fe Co Fe Co Fe Co Fe Co Fe Co", "substrate_atoms": 70, "positions_from_the_learned_potential_A": [[3.8, 3.82, 7.26], [3.81, 0.09, 7.27], [2.93, 5.87, 8.1], [0.4, 1.96, 8.14], [5.38, 0.09, 8.31], [5.38, 3.83, 8.31], [5.34, 5.86, 8.3], [2.82, 1.96, 8.32], [1.54, 4.14, 9.34], [1.54, 7.59, 9.33], [4.35, 3.64, 9.9], [4.35, 0.26, 9.9], [0.08, 5.86, 10.79], [2.38, 1.95, 10.93], [2.75, 0.02, 10.97], [2.75, 3.89, 10.97], [3.1, 5.86, 10.95], [5.51, 1.95, 11.17], [1.22, 4.21, 12.19], [1.22, 7.52, 12.19], [3.97, 3.6, 12.53], [3.97, 0.31, 12.53], [2.73, 5.86, 13.57], [0.41, 1.95, 13.66], [0.0, 0.0, 13.73], [0.0, 3.91, 13.73], [5.12, 5.86, 13.81], [2.8, 1.95, 13.9], [1.56, 4.22, 14.94], [1.56, 7.51, 14.94], [4.33, 3.6, 15.3], [4.33, 0.31, 15.3], [0.04, 5.86, 16.34], [2.35, 1.95, 16.43], [2.77, 0.0, 16.5], [2.77, 3.91, 16.5], [3.18, 5.86, 16.58], [5.5, 1.95, 16.67], [1.21, 4.22, 17.71], [1.21, 7.51, 17.71], [3.97, 3.6, 18.07], [3.97, 0.31, 18.07], [2.73, 5.86, 19.11], [0.41, 1.95, 19.2], [0.0, 0.0, 19.28], [0.0, 3.91, 19.28], [5.12, 5.86, 19.35], [2.8, 1.95, 19.44], [1.56, 4.22, 20.48], [1.56, 7.51, 20.48], [4.33, 3.62, 20.8], [4.33, 0.29, 20.81], [0.07, 5.85, 21.95], [2.45, 1.96, 21.96], [2.8, 7.8, 21.96], [2.81, 3.94, 21.96], [3.16, 5.87, 22.01], [5.51, 1.95, 22.14], [1.39, 4.12, 23.36], [1.37, 7.6, 23.33], [4.09, 3.68, 23.49], [4.07, 0.24, 23.52], [2.81, 5.92, 24.48], [0.33, 1.94, 24.51], [5.52, 7.78, 24.86], [5.5, 3.94, 24.86], [5.21, 5.85, 24.41], [2.7, 2.0, 24.52], [2.72, 4.01, 26.1], [2.72, 0.09, 26.11], [4.1, 5.47, 37.54], [5.48, 7.43, 37.54], [4.1, 7.43, 35.49], [5.48, 5.47, 35.49], [4.1, 5.47, 33.44], [5.48, 7.43, 33.44], [4.1, 7.43, 31.39], [5.48, 5.47, 31.39], [4.1, 5.47, 29.34], [5.48, 7.43, 29.34], [4.1, 7.43, 27.29], [5.48, 5.47, 27.29], [4.1, 1.56, 37.54], [5.48, 3.52, 37.54], [4.1, 3.52, 35.49], [5.48, 1.56, 35.49], [4.1, 1.56, 33.44], [5.48, 3.52, 33.44], [4.1, 3.52, 31.39], [5.48, 1.56, 31.39], [4.1, 1.56, 29.34], [5.48, 3.52, 29.34], [4.1, 3.52, 27.29], [5.48, 1.56, 27.29], [1.33, 5.47, 37.54], [2.72, 7.43, 37.54], [1.33, 7.43, 35.49], [2.72, 5.47, 35.49], [1.33, 5.47, 33.44], [2.72, 7.43, 33.44], [1.33, 7.43, 31.39], [2.72, 5.47, 31.39], [1.33, 5.47, 29.34], [2.72, 7.43, 29.34], [1.33, 7.43, 27.29], [2.72, 5.47, 27.29], [1.33, 1.56, 37.54], [2.72, 3.52, 37.54], [1.33, 3.52, 35.49], [2.72, 1.56, 35.49], [1.33, 1.56, 33.44], [2.72, 3.52, 33.44], [1.33, 3.52, 31.39], [2.72, 1.56, 31.39], [1.33, 1.56, 29.34], [2.72, 3.52, 29.34], [1.33, 3.52, 27.29], [2.72, 1.56, 27.29]], "relaxed_positions_A": [[3.8, 3.82, 7.26], [3.81, 0.09, 7.27], [2.93, 5.87, 8.1], [0.4, 1.96, 8.14], [5.38, 0.09, 8.31], [5.38, 3.83, 8.31], [5.34, 5.86, 8.3], [2.82, 1.96, 8.32], [1.54, 4.14, 9.34], [1.54, 7.59, 9.33], [4.35, 3.64, 9.9], [4.35, 0.26, 9.9], [0.08, 5.86, 10.79], [2.38, 1.95, 10.93], [2.75, 0.02, 10.97], [2.75, 3.89, 10.97], [3.1, 5.86, 10.95], [5.51, 1.95, 11.17], [1.22, 4.21, 12.19], [1.22, 7.52, 12.19], [3.97, 3.6, 12.53], [3.97, 0.31, 12.53], [2.73, 5.86, 13.57], [0.41, 1.95, 13.66], [0.0, 0.0, 13.73], [0.0, 3.91, 13.73], [5.12, 5.86, 13.81], [2.8, 1.95, 13.9], [1.56, 4.22, 14.94], [1.56, 7.51, 14.94], [4.33, 3.6, 15.3], [4.33, 0.31, 15.3], [0.04, 5.86, 16.34], [2.35, 1.95, 16.43], [2.77, 0.0, 16.5], [2.77, 3.91, 16.5], [3.18, 5.86, 16.58], [5.5, 1.95, 16.67], [1.21, 4.22, 17.71], [1.21, 7.51, 17.71], [3.97, 3.6, 18.07], [3.97, 0.31, 18.07], [2.73, 5.86, 19.11], [0.41, 1.95, 19.2], [0.0, 0.0, 19.28], [0.0, 3.91, 19.28], [5.12, 5.86, 19.35], [2.8, 1.95, 19.44], [1.56, 4.22, 20.48], [1.56, 7.51, 20.48], [4.33, 3.57, 20.85], [4.33, 0.33, 20.84], [0.05, 5.87, 21.9], [2.38, 1.96, 22.05], [2.77, 7.8, 22.04], [2.78, 3.93, 22.02], [3.19, 5.86, 22.03], [5.48, 1.92, 22.25], [1.25, 4.25, 23.28], [1.22, 7.49, 23.27], [3.96, 3.72, 23.64], [3.96, 0.19, 23.64], [2.76, 5.87, 24.54], [0.31, 1.97, 24.67], [5.53, 7.83, 25.03], [5.54, 3.96, 24.88], [5.19, 5.87, 25.17], [2.7, 1.93, 24.71], [2.0, 4.08, 26.06], [1.99, -0.09, 26.08], [3.4, 5.37, 37.67], [4.78, 7.32, 37.67], [3.4, 7.32, 35.63], [4.78, 5.37, 35.63], [3.4, 5.37, 33.58], [4.78, 7.32, 33.58], [3.4, 7.32, 31.55], [4.78, 5.37, 31.55], [3.41, 5.37, 29.5], [4.78, 7.32, 29.52], [3.43, 7.36, 27.47], [4.8, 5.37, 27.45], [3.4, 1.46, 37.67], [4.78, 3.41, 37.67], [3.4, 3.41, 35.63], [4.78, 1.46, 35.63], [3.4, 1.46, 33.58], [4.78, 3.41, 33.58], [3.4, 3.42, 31.55], [4.78, 1.46, 31.57], [3.41, 1.47, 29.55], [4.79, 3.42, 29.5], [3.41, 3.41, 27.45], [4.77, 1.48, 27.6], [0.63, 5.37, 37.67], [2.02, 7.32, 37.67], [0.63, 7.32, 35.63], [2.02, 5.37, 35.63], [0.63, 5.37, 33.58], [2.02, 7.32, 33.58], [0.63, 7.32, 31.55], [2.02, 5.37, 31.54], [0.62, 5.37, 29.5], [2.02, 7.31, 29.54], [0.61, 7.36, 27.49], [2.02, 5.38, 27.6], [0.63, 1.46, 37.67], [2.02, 3.41, 37.67], [0.63, 3.41, 35.63], [2.02, 1.46, 35.63], [0.63, 1.46, 33.58], [2.02, 3.41, 33.58], [0.63, 3.42, 31.55], [2.02, 1.46, 31.56], [0.63, 1.46, 29.55], [2.02, 3.42, 29.53], [0.64, 3.37, 27.42], [2.02, 1.44, 27.67]], "largest_force_eV_per_A": 0.067}, "run_times": ["structure search with the learned potential PET-MAD and D3 (118 atoms): 204 s on 16 vCPUs (AMD EPYC).", "r²SCAN+rVV10 potentials and edges of a bulk crystal in our DFT code (20 atoms): 11 s on 16 vCPUs (AMD EPYC).", "HSE06 band edges of a bulk crystal in our DFT code (20 atoms): 29 s on 16 vCPUs (AMD EPYC).", "r²SCAN+rVV10 relaxation of a slab in our DFT code, 7 runs (48 to 118 atoms): 179 to 4,092 s each on 16 vCPUs (Intel Xeon).", "r²SCAN+rVV10 single point of a slab in our DFT code, 2 runs (118 atoms): 625 to 633 s each on 60 vCPUs (Intel Xeon).", "r²SCAN+rVV10 single point of a slab in our DFT code, 3 runs (48 to 70 atoms): 42 to 227 s each on 16 vCPUs (Intel Xeon)."]}